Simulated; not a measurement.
{"material": "P6₃/mmc Zr(10-11) on Pnma YCuS₂(100)", "family": "metals on semiconductors and insulators", "design": {"substrate": "YCuS2", "film": "Zr", "fit": 1}, "method": "One abrupt interface between two stoichiometric slabs in vacuum, at 0 K, with the film strained to the substrate. Indices are on the axes of each space group's standard setting. Each crystal was relaxed beforehand in r²SCAN+rVV10 in VASP. The learned potential PET-MAD ranked its faces and endings, and with D3 chose the arrangement, and but for magnetic metals and some other magnets set the film's thinning and inner displacements and each slab's far face, which DFT holds as they are. r²SCAN+rVV10 in our DFT code (PAW, 480 eV, dipole correction) relaxed up to 6 Å on each side of the interface, and the same atoms of each slab alone, for up to three pairs of endings. The values are those of the pair with the highest work of separation less the cost of its two cuts, which is the potential's less what the bare slabs gain in DFT. Band edges are those of the unstrained bulk crystals in HSE06, plus any spin–orbit shift from r²SCAN in VASP, lined up by the atoms' potentials in each slab's middle, and followed to the interface along any field there.", "check_against_measurements": {"summary": "The barriers were compared with published measurements on 249 pairs, whatever face was measured and with a pair's two barriers related by its measured gap, and were 0.45 eV off for electrons and 0.53 for holes (root mean square), with the largest misses on wide gaps. Their differences between two substrates under one metal beat predicting none, though for electrons only narrowly without the gaps of over 5 eV, but those between two metals on one substrate didn't: they were 0.44 eV off against 0.38, though 70% of those measured at 0.2 eV or more had the right sign. The works were compared with those of 62 pairs, mostly from liquid drops on ceramics or glass and then raised by 28% (the median by which the solid metals' calculated surface energies exceed their liquids' measured surface tensions), and were 0.76 J/m² too high on average, most of all on nitrides, SiC and diamond, and their differences were worse than predicting none (1.04 against 0.54 J/m²). The dipole is unchecked. Where two metals' barriers were calculated to differ by 0.65 eV or more, the measured difference was typically a third of that, so a ranking of metals is the calculation's, and may not hold in real contacts. The 25 electron barriers that were calculated at 0.6 eV or less, with 1.5 eV or more for holes, were 0.5 eV too low on average. About a fifth of the library was added after this comparison: most of its magnets, ordered alloys and semimetals, every crystal of over 24 atoms, and those with Pr, Nd or a noble gas. Eleven electron barriers with those metals, seven of them Cr's, were then 0.77 eV off, or 0.43 without Cr on BN, which was 2.2 eV too low. Three more were stopped unfinished.", "properties": {"electron barrier": {"bar": "missed, with an error in a change of substrate of 0.63 eV, against a bar of 0.40 and 1.31 for predicting no change", "least_change_taken_as_resolved": "0.65 eV"}, "hole barrier": {"bar": "missed, with an error in a change of substrate of 0.80 eV, against a bar of 0.40 and 1.71 for predicting no change", "least_change_taken_as_resolved": "0.8 eV"}}, "failed": {"a barrier's change between two metals on one substrate": "an error of 0.44 eV, against a bar of 0.40 and 0.38 for predicting no change", "work of separation": "an error in a change of 1.04 J/m², against a bar of 0.45 and 0.54 for predicting no change"}}, "known_limit": "Against measurements of liquid metals on crystals with a gap, this method's works of separation did worse than predicting no change. They are those of ideal, clean faces, and can be many times the measured ones, above all on diamond, SiC and nitrides.", "warnings": ["Nothing tests how far the two crystals would react in time, or whether this interface could be grown. Other faces, endings or oxygen contents can give very different values."], "substrate": {"formula": "YCuS2", "space_group": "Pnma", "lattice_lengths_A": [13.398, 3.93, 6.229], "face": "(100)", "cells_in_the_ending": 1, "outer_planes_before_relaxing": "S, Y at 0.9 Å, CuS at 2.2 Å", "on_the_relaxed_bare_face": "each element's outermost atom lies at a depth of 0.0 Å for S, 1.1 Å for Y and 2.1 Å for Cu", "hse06_gap_eV": 2.65, "r2scan_rvv10_gap_without_spin_orbit_coupling_eV": 1.89, "spin_orbit_coupling_included": true, "bare_ionisation_energy_eV": 6.23, "bare_electron_affinity_eV": 3.58}, "film": {"formula": "Zr", "space_group": "P6_3/mmc", "lattice_lengths_A": [3.236, 3.236, 5.14], "face": "(10-11)", "cells_in_the_ending": 1, "outer_planes_before_relaxing": "Zr, Zr at 0.4 Å, Zr at 2.5 Å, Zr at 2.9 Å", "note": "The lattice lengths are the unstrained crystal's, and the bare levels the strained film's.", "bare_work_function_eV": 4.06}, "fit": "4 cells of Zr(10-11) on 3 of YCuS₂(100), with [1-210] along [001], in 73.4 Å² and 112 atoms; the film is strained by +0.7% and −3.8% in the plane and +1.5% along its normal", "values": {"electron_barrier_eV": 0.74, "hole_barrier_eV": 1.91, "work_of_separation_J_per_m2": 1.8, "shortest_distance_across_A": 2.56, "interface_dipole_eV": -0.26}, "standard_errors": {}, "definitions": {"electron_barrier_eV": "The substrate's conduction edge less the Fermi level.", "hole_barrier_eV": "The Fermi level less the substrate's valence edge.", "work_of_separation_J_per_m2": "The energy to part the interface into two relaxed slabs, with the film still strained.", "shortest_distance_across_A": "The shortest distance between an atom of the substrate and one of the film.", "interface_dipole_eV": "How far joining raises the film's levels against the substrate's, from where a common vacuum level puts them."}, "search": ["the learned potential PET-MAD, with D3's dispersion, relaxed 32 placings, and has a work of separation of 1.95 J/m² for this one", "YCuS₂ ends, before relaxing and in one cell of its face, in S, Y at 0.9 Å, CuS at 2.2 Å", "Zr ends, before relaxing and in one cell of its face, in Zr, Zr at 0.4 Å, Zr at 2.5 Å, Zr at 2.9 Å"], "other_endings": [], "bonding": "shortest distance across 2.56 Å (Zr–S, the film's atom first); contacts within 1.17 times their covalent radii and 0.7 Å of both atoms' shortest: Zr–S 10.9 per nm² at 2.56–2.82 Å, Zr–Y 2.7 per nm² at 3.30–3.37 Å", "structure": {"cell_A": [[0.0, 6.229, 0.0], [-11.79, 0.0, 0.0], [0.0, 0.0, 44.8]], "symbols": "S Y Cu S S Cu Y S S Y Cu S S Cu Y S S Y Cu S S Cu Y S S Y Cu S S Cu Y S S Y Cu S S Cu Y S S Y Cu S S Cu Y S S Y Cu S S Cu Y S S Y Cu S S Cu Y S S Y Cu S S Cu Y S Zr Zr Zr Zr Zr Zr Zr Zr Zr Zr Zr Zr Zr Zr Zr Zr Zr Zr Zr Zr Zr Zr Zr Zr Zr Zr Zr Zr Zr Zr Zr Zr Zr Zr Zr Zr Zr Zr Zr Zr", "substrate_atoms": 72, "positions_from_the_learned_potential_A": [[-4.91, 4.71, 6.99], [-6.87, 6.04, 8.05], [-4.9, 3.86, 9.09], [-4.91, 1.51, 9.2], [-6.88, 4.64, 10.31], [-6.88, 2.31, 10.32], [-4.91, 6.21, 11.53], [-6.88, 1.49, 12.46], [-4.91, 4.61, 13.69], [-6.88, 3.09, 14.63], [-4.91, 5.46, 15.81], [-4.91, 1.57, 15.91], [-6.88, 4.66, 16.94], [-6.88, 0.77, 17.05], [-4.91, 3.14, 18.22], [-6.88, 1.62, 19.16], [-4.91, 4.74, 20.39], [-6.87, 0.04, 21.29], [-4.91, 3.87, 22.5], [-4.91, 1.51, 22.63], [-6.89, 4.69, 23.65], [-6.88, 2.35, 23.59], [-4.87, 6.06, 24.96], [-6.83, 1.54, 25.74], [-0.98, 4.71, 6.99], [-2.94, 6.04, 8.05], [-0.97, 3.86, 9.09], [-0.98, 1.51, 9.2], [-2.95, 4.64, 10.31], [-2.95, 2.31, 10.32], [-0.98, 6.21, 11.53], [-2.95, 1.49, 12.46], [-0.98, 4.61, 13.69], [-2.95, 3.09, 14.63], [-0.98, 5.46, 15.81], [-0.98, 1.57, 15.91], [-2.95, 4.66, 16.94], [-2.95, 0.77, 17.05], [-0.98, 3.14, 18.22], [-2.95, 1.62, 19.16], [-0.98, 4.74, 20.39], [-2.95, 0.04, 21.29], [-0.97, 3.92, 22.51], [-0.98, 1.57, 22.62], [-2.9, 4.72, 23.64], [-2.96, 2.36, 23.59], [-0.96, 0.03, 24.91], [-3.11, 1.75, 25.82], [-8.84, 4.71, 6.99], [-10.8, 6.04, 8.05], [-8.83, 3.86, 9.09], [-8.84, 1.51, 9.2], [-10.81, 4.64, 10.31], [-10.81, 2.31, 10.32], [-8.84, 6.21, 11.53], [-10.81, 1.49, 12.46], [-8.84, 4.61, 13.69], [-10.81, 3.09, 14.63], [-8.84, 5.46, 15.81], [-8.84, 1.57, 15.91], [-10.81, 4.66, 16.94], [-10.81, 0.77, 17.05], [-8.84, 3.14, 18.22], [-10.81, 1.62, 19.16], [-8.84, 4.74, 20.39], [-10.81, 0.04, 21.27], [-8.85, 3.91, 22.51], [-8.85, 1.56, 22.58], [-10.83, 4.73, 23.64], [-10.79, 2.37, 23.62], [-8.9, 6.2, 24.83], [-10.66, 1.81, 25.86], [-5.68, 3.5, 37.81], [-8.87, 3.5, 37.55], [-7.04, 1.94, 35.52], [-10.16, 1.94, 35.13], [-8.39, 3.5, 32.99], [-5.62, 1.94, 32.65], [-9.81, 1.97, 30.42], [-6.97, 3.46, 30.17], [-5.22, 1.93, 27.81], [-8.41, 1.95, 27.7], [-11.57, 5.06, 37.81], [-2.98, 5.05, 37.55], [-1.14, 3.5, 35.52], [-4.26, 3.49, 35.13], [-2.49, 5.06, 32.99], [-11.52, 3.5, 32.65], [-3.8, 3.46, 30.4], [-1.08, 5.02, 30.19], [-11.11, 3.57, 27.79], [-2.41, 3.53, 27.59], [-5.68, 0.39, 37.81], [-8.87, 0.38, 37.55], [-7.04, 5.06, 35.52], [-10.16, 5.05, 35.13], [-8.39, 0.38, 32.99], [-5.62, 5.05, 32.65], [-9.8, 5.04, 30.51], [-7.01, 0.44, 30.16], [-5.13, 5.04, 28.26], [-8.32, 5.05, 27.96], [-11.57, 1.94, 37.81], [-2.98, 1.94, 37.55], [-1.14, 0.38, 35.52], [-4.26, 0.38, 35.13], [-2.49, 1.94, 32.99], [-11.52, 0.38, 32.65], [-3.88, 0.41, 30.58], [-1.06, 1.95, 30.07], [-11.15, 0.35, 27.98], [-2.49, 0.31, 27.89]], "relaxed_positions_A": [[-4.91, 4.71, 6.99], [-6.87, 6.04, 8.05], [-4.9, 3.86, 9.09], [-4.91, 1.51, 9.2], [-6.88, 4.64, 10.31], [-6.88, 2.31, 10.32], [-4.91, 6.21, 11.53], [-6.88, 1.49, 12.46], [-4.91, 4.61, 13.69], [-6.88, 3.09, 14.63], [-4.91, 5.46, 15.81], [-4.91, 1.57, 15.91], [-6.88, 4.66, 16.94], [-6.88, 0.77, 17.05], [-4.91, 3.14, 18.22], [-6.88, 1.62, 19.16], [-4.91, 4.74, 20.39], [-6.87, 0.02, 21.35], [-4.9, 3.83, 22.48], [-4.9, 1.49, 22.66], [-6.88, 4.69, 23.61], [-6.88, 2.37, 23.57], [-4.88, 5.96, 25.06], [-6.81, 1.54, 25.7], [-0.98, 4.71, 6.99], [-2.94, 6.04, 8.05], [-0.97, 3.86, 9.09], [-0.98, 1.51, 9.2], [-2.95, 4.64, 10.31], [-2.95, 2.31, 10.32], [-0.98, 6.21, 11.53], [-2.95, 1.49, 12.46], [-0.98, 4.61, 13.69], [-2.95, 3.09, 14.63], [-0.98, 5.46, 15.81], [-0.98, 1.57, 15.91], [-2.95, 4.66, 16.94], [-2.95, 0.77, 17.05], [-0.98, 3.14, 18.22], [-2.95, 1.62, 19.16], [-0.98, 4.74, 20.39], [-2.95, 0.03, 21.34], [-0.97, 3.91, 22.51], [-0.97, 1.58, 22.64], [-2.9, 4.72, 23.63], [-2.95, 2.36, 23.59], [-0.97, 0.08, 24.96], [-3.16, 1.76, 25.83], [-8.84, 4.71, 6.99], [-10.8, 6.04, 8.05], [-8.83, 3.86, 9.09], [-8.84, 1.51, 9.2], [-10.81, 4.64, 10.31], [-10.81, 2.31, 10.32], [-8.84, 6.21, 11.53], [-10.81, 1.49, 12.46], [-8.84, 4.61, 13.69], [-10.81, 3.09, 14.63], [-8.84, 5.46, 15.81], [-8.84, 1.57, 15.91], [-10.81, 4.66, 16.94], [-10.81, 0.77, 17.05], [-8.84, 3.14, 18.22], [-10.81, 1.62, 19.16], [-8.84, 4.74, 20.39], [-10.81, 0.02, 21.33], [-8.86, 3.86, 22.5], [-8.85, 1.52, 22.63], [-10.84, 4.73, 23.64], [-10.8, 2.36, 23.65], [-8.87, 6.11, 24.95], [-10.6, 1.81, 25.89], [-5.75, 3.51, 37.84], [-8.94, 3.51, 37.58], [-7.11, 1.95, 35.55], [-10.23, 1.95, 35.16], [-8.46, 3.51, 33.02], [-5.7, 1.95, 32.68], [-9.84, 2.0, 30.4], [-7.01, 3.52, 30.23], [-5.21, 2.01, 27.74], [-8.4, 2.09, 27.64], [-11.65, 5.07, 37.84], [-3.05, 5.07, 37.58], [-1.22, 3.51, 35.55], [-4.34, 3.51, 35.16], [-2.57, 5.07, 33.02], [-11.59, 3.51, 32.68], [-3.85, 3.44, 30.45], [-1.16, 5.02, 30.21], [-11.11, 3.61, 27.82], [-2.4, 3.54, 27.6], [-5.75, 0.4, 37.84], [-8.94, 0.39, 37.58], [-7.11, 5.07, 35.55], [-10.23, 5.06, 35.16], [-8.46, 0.4, 33.02], [-5.7, 5.07, 32.68], [-9.88, 5.07, 30.55], [-7.08, 0.49, 30.2], [-5.17, 5.06, 28.3], [-8.31, 5.11, 28.04], [-11.65, 1.95, 37.84], [-3.05, 1.95, 37.58], [-1.22, 0.4, 35.55], [-4.34, 0.39, 35.16], [-2.57, 1.95, 33.02], [-11.59, 0.39, 32.68], [-3.95, 0.41, 30.62], [-1.13, 1.95, 30.11], [-11.18, 0.36, 28.03], [-2.5, 0.33, 27.91]], "largest_force_eV_per_A": 0.043}, "run_times": ["structure search with the learned potential PET-MAD and D3 (112 atoms): 95 s on 16 vCPUs (Intel Xeon).", "r²SCAN+rVV10 potentials and edges of a bulk crystal in our DFT code (16 atoms): 5 s on 16 vCPUs (AMD EPYC).", "HSE06 band edges of a bulk crystal in our DFT code (16 atoms): 10 s on 16 vCPUs (AMD EPYC).", "r²SCAN+rVV10 relaxation of a slab in our DFT code, 3 runs (40 to 112 atoms): 71 to 453 s each on 16 vCPUs (AMD EPYC).", "r²SCAN+rVV10 single point of a slab in our DFT code, 3 runs (40 to 112 atoms): 48 to 364 s each on 16 vCPUs (AMD EPYC)."]}